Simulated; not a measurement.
{"film": "amorphous In–Zn oxide (In:Zn = 2:1)", "defect": "an added N₂ molecule", "series": "N₂ molecules in amorphous In–Zn oxide (In:Zn = 2:1), from site to site", "method": "Plane-wave PAW DFT in our DFT code, at the one k-point (¼, ¼, ¼) and at the film's own fixed lattice. r²SCAN found the structures, with the middle of a smooth cutoff at 330 eV in the searches and then at 540 eV. HSE06, DD-PBE0 and HISS are single points at those structures, at 510 eV. DD-PBE0 has 1/ε∞ = 0.246 of exact exchange, by the film's calculated ε∞, and HISS is a double range-separated hybrid. An even number of electrons was relaxed without spin, and then tested for a lower magnetic state in r²SCAN, but not in the hybrids. \"HSE06, relaxed\" is no single point, but has each structure converged again in HSE06. At each charge DFT relaxed starting structures about the site. Where a first round of those gave a form of the wanted sort, with an even number of electrons, a learned potential proposed more. The lowest form of that sort was taken, which needn't be the lowest in the cell. Where hops were searched, it then settled, step by step, into any lower minimum that it reaches with its charge kept, either over less than 0.2 eV or, if that minimum is no hop away, by a way no higher than its lowest hop. The film wasn't annealed about it. Only whole, neutral N₂ was searched. The first starts lay within about 3.5 Å of the chosen O, and were followed wherever they relaxed to. No dispersion correction was added, which would lower a molecule's energy in the film. Its turning and rattling are treated as harmonic vibrations, which is crude in a wide void. A formation energy counts from the free molecule at rest. The edges are from a 2×2×2 mesh through Γ. Electrons that spread over more than a quarter of the atoms are the band's, and give no value. Atoms' charges and spins, lengths and harmonic wavenumbers are r²SCAN's, the last with all but the defect's own atoms held. A free energy adds the ideal gases, those atoms' modes and an O₂'s spin states, less the chosen O's three modes for each O of the film that those atoms include or replace, and no other change in the film's vibrations or edges. To see whether the glass itself had relaxed, each of r²SCAN's forms was undone and relaxed, which can miss a gain. A form one hop away wasn't, and may include one. It's the end of a hop that was recorded, and others may end lower. In, Ga and Zn count as bonded to O, F or N within 2.65, 2.35 and 2.5 Å, and to Cl within 0.35 more. Two anions are bonded within 2.1 Å, or 2.3 with Cl. A metal's count of O leaves out an added O₂. Its bond to O is broken or made if it passes that length by 0.15 Å on both sides. Coordinates are in Å from the middle of the defect's anions, or from the O that has most of a lone hole, as are a form's distances to the chosen site and to other forms. The film's change leaves out any atom that is added or taken out, with its bonds.", "film's_making": "The film is modelled by 8 cubic, periodic and stoichiometric cells of 168 atoms, with no surface and no hydrogen of their own. A learned potential cooled each from a melt, at 30 K/ps from 1,900 to 700 K, at no pressure. Most compositions were cooled more slowly, but those like this one then tend to crystallise. r²SCAN relaxed the cells to zero pressure, though a cube keeps a shear stress of about 1 GPa, and aged them: it put a vacancy (neutral, and +2) or a proton at each O, or a hydride beside each metal atom, relaxed, undid that and relaxed again, and kept any form that was over 0.04 eV lower with no O–O or metal–metal bond. A wider search can still find lower ones. A sputtered or ALD film isn't made so, and its structure may differ.", "known_errors": "At 30 sites of ten such defects in three compositions, r²SCAN's search was repeated with up to twice the starts and other random shakes. Of their 55 forms, 51 kept their energy within 0.05 eV. The other four differed by 0.3 to 0.5 eV (20 to 35% of r²SCAN's mean gap), two each way, so a search can miss a lower form. In cells four times as large, relaxed again in r²SCAN at the lower cutoff and with no new search, 55 formation energies moved by 0.13 eV, and 39 levels by 0.12 (root mean squares; both about 9% of that gap). Those of charged added O, of two holes and of two trapped electrons moved by up to 0.5. At the same structures, 16 r²SCAN levels differed in VASP by 0.04 eV, and 47 formation energies by 0.08 (root mean squares; 3 and 6% of that gap).", "lab_check": "No energy or level of this defect in an amorphous film was compared with a measurement, so those and their trends with composition are unchecked.", "cell": {"atoms": "In48 Zn24 O96", "side_Å": 13.01, "film's_density_g/cm³": 6.48}, "site": "cell 6, site 111, an O that was chosen beside its cell's widest void", "cell's_gap_eV": {"r²SCAN": 0.78, "HSE06": 1.84, "DD-PBE0": 2.48, "HISS": 2.74, "HSE06, relaxed": 1.9}, "charges": [{"charge": "0", "starting_structures": "27", "it_is": "an N₂ molecule", "bonds": ["N–N at 1.099 Å"], "its_anions": [{"atom": "N", "its_metals_(and_how_many_O_each_has)": "Zn at 2.43 Å (4 O)", "Bader_charge_e": -0.08}, {"atom": "N", "its_metals_(and_how_many_O_each_has)": "none", "Bader_charge_e": -0.09}], "from_the_chosen_site_Å": 2.72, "film's_change": {"furthest_move": "O by 0.48 Å", "bonds_made": "1 Zn–O"}, "atoms_within_3.5_Å_xyz": "N -0.39 0.38 -0.07; N 0.39 -0.38 0.07; O -2.26 -0.76 0.99; O 0.57 2.23 -1.37; O 1.87 1.70 1.10; O 0.18 -0.72 2.65; O 1.68 -0.35 -2.16; Zn 0.30 2.79 0.49; Zn -2.73 0.50 -0.69; In -0.93 -2.52 1.17; In 2.53 1.37 -0.87; O -1.07 -2.66 -0.89; In 0.75 -2.26 -1.88; O -1.75 0.96 -2.38; In -1.67 0.48 2.65; O -0.63 2.29 2.15; In 1.92 0.47 2.74; O 1.94 -2.80 -0.19; In 0.26 0.76 -3.38", "its_own_atoms'_wavenumbers_cm⁻¹": [2312, 350, 284, 222, 218, 140], "formation_energy_eV": {"r²SCAN": 1.65, "HSE06": 2.0, "DD-PBE0": 1.98, "HISS": 1.84, "HSE06, relaxed": 1.97}, "to_add_for_a_free_energy_eV": {"against": "1 bar of N₂", "100 °C": 0.63}}], "note_on_the_runs": "A run of rough relaxations has up to four, with the time of all and the steps of the longest.", "run_times": ["rough r²SCAN relaxations of a search, in our DFT code, 9 runs (168 to 170 atoms): 49 to 1,659 s each on 4 vCPUs (AMD EPYC, Intel Xeon).", "relaxations with a learned potential, and not DFT (170 atoms): 7 s on one shared H100.", "r²SCAN relaxation and single point, in our DFT code, 2 runs (168 to 170 atoms): 157 to 423 s each on 8 vCPUs (AMD EPYC, AMD EPYC 9755).", "single points in HSE06, DD-PBE0, HISS, with the search for lower states, in our DFT code (170 atoms): 39 s on one H100.", "HSE06 relaxation and single point, in our DFT code (170 atoms): 24 s on one H100.", "r²SCAN force constants by finite differences, in our DFT code, 2 runs (168 to 170 atoms): 430 to 1,206 s each on 8 vCPUs (Intel Xeon).", "the molecule N₂ in each method, with its modes, in our DFT code (2 atoms): 221 s on 8 vCPUs (AMD EPYC 9755).", "single points in HSE06, DD-PBE0, HISS, with the search for lower states, in our DFT code (168 atoms): 42 s on one H200.", "HSE06 relaxation and single point, in our DFT code (168 atoms): 20 s on one H200.", "single points in r²SCAN, HSE06, DD-PBE0, HISS, with the search for lower states, in our DFT code (168 atoms): 130 s on one H200.", "single points in HSE06, with the search for lower states, in our DFT code (168 atoms): 42 s on one H100."]}